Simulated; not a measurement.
{"formula": "TiW2", "space_group": "P-3m1", "property": "altermagnetism and spin splitting", "method": {"name": "r²SCAN", "program": "dft", "known_error": "Its classing of a given order agreed with a second analysis for all 137 antiferromagnets in our tests, so it is as sure as the calculated order and structure."}, "notes": ["The values leave out spin–orbit coupling."], "caution": "The crystal's structure or ground state is in some doubt; see the notes after the results.", "structure": {"cell": {"a": 4.487, "c": 2.74}, "sites": [["Ti", "1a", 0, 0, 0], ["W", "2d", "1/3", "2/3", 0.3521]], "relaxed_in": "r²SCAN", "starting_structure": "a guess, made by putting other elements into another crystal's structure, and relaxing or resizing it with learned potentials"}, "values": {"is_altermagnet": false, "largest_spin_moment_within_a_sphere_μB": 0.31}, "ground_state": {"method": "r²SCAN", "program": "dft", "energy_above_hull_meV_per_atom": 9, "magnetic_order": "antiferromagnetic", "kind_of_order_is_decided_in_this_method": false}, "notes_on_the_results": {"notes": ["In the calculated order, spins are parallel out to 2.74 Å, and opposed in 2/3 of the Ti–Ti pairs at 4.49 Å and in 2/3 at 5.26 Å. The real crystal's pattern can be another.", "It isn't an altermagnet, since a translation takes one spin's atoms to the other's, which makes the two spins' bands the same at every k-point. None of the orders that were searched is one.", "The remaining notes are on the crystal's structure and ground state.", "The magnetic order is undecided, since the lowest states are too close to rank with confidence. DFT often gives a metal weak moments that the real one lacks, so this one's may not be real."]}}